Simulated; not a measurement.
{"series": "Selective deposition: each precursor on a layer of Si(nBu)(OH)₃ [butyltrihydroxysilane] on amorphous SiO₂ with 4.1 OH per nm²", "what_changes": "the precursor", "about": "These values are gathered from the members' own records, and the series may have further members that aren't given here. A pair of members is compared in the methods that have both. The methods disagree on it if two put it in opposite orders, each by more than any stated margin, and it's otherwise too close to tell if one is within that margin. Signs are counted likewise. A percentage is null where the mean size is within the margin. Agreement between methods doesn't show that they're right.", "quantities": [{"quantity": "the whole precursor's adsorption energy on the full layer, in eV", "methods_and_checks": ["Plane-wave PAW DFT on slabs in the DFT code. Learned potentials proposed the structures, r²SCAN+rVV10 converged them, and any other method is a single point on those. Energies have no zero-point terms. Each member has the fastest of its searched reactions, by transition-state theory at 250 °C and 10 Pa, so the sort can change along the series. A product can fall back until its by-product leaves, or until a further step uses it up, which is assumed to take a second. An H atom that splits off an arriving molecule on a metal is assumed not to return. The layer is one packing in a small periodic cell, on an ideal slab, and a missing molecule repeats in every cell. A real layer has a range of gaps, and boundaries and dirt, and can spread aside to make room. A co-reactant can also change it, as by hydrolysing a silane's remaining ligands. So these numbers don't say whether a real film grows. No barrier in a layer has been checked against a measurement. Forty cases on layers were searched again, from another seed and with twice the effort. In r²SCAN+rVV10, 76 bound states moved by 0.06 eV on average (5% of the binding), and three were lower by 0.2 to 0.9 eV. 126 reactions' tops moved by 0.15 eV (13% of their mean distance from the gas's level): 12 were lower by 0.2 to 1.3 eV, and 14 higher by 0.2 to 1.0. So the fastest rate at 250 °C moved over a hundredfold on 17 of 75 faces. Both searches share their potentials and their rules for sites, and can miss the same path. These are calculated steps on ideal slabs, and no forecast of whether or where a film grows, even where the methods agree. A rule that we built on such steps called 22 of 50 published cases of selective deposition rightly (44%), where always saying “no selectivity” gets 25."], "members": [{"member": "Hf(NMe₂)₄ [tetrakis(dimethylamido)hafnium]", "r²SCAN+rVV10": -1.4, "rev-vdW-DF2": -1.2, "optB88-vdW": -1.65, "HSE06-D3(BJ)": -1.29, "ωB97M-V": -1.58}, {"member": "HfCl₄ [hafnium tetrachloride]", "r²SCAN+rVV10": -1.63, "rev-vdW-DF2": -1.34, "optB88-vdW": -1.62, "HSE06-D3(BJ)": -1.61, "ωB97M-V": -1.83}, {"member": "HfCp(NMe₂)₃ [(cyclopentadienyl)tris(dimethylamido)hafnium]", "r²SCAN+rVV10": -1.0, "rev-vdW-DF2": -0.88, "optB88-vdW": -1.33, "HSE06-D3(BJ)": -1.0, "ωB97M-V": -1.13}, {"member": "Mo(CO)₆ [hexacarbonylmolybdenum]", "r²SCAN+rVV10": -0.67, "rev-vdW-DF2": -0.58, "optB88-vdW": -0.91, "HSE06-D3(BJ)": -0.71, "ωB97M-V": -0.72}, {"member": "MoCl₅ [molybdenum pentachloride]", "r²SCAN+rVV10": -1.09, "rev-vdW-DF2": -0.92, "optB88-vdW": -1.23, "HSE06-D3(BJ)": -1.14}, {"member": "MoO₂Cl₂ [dichlorodioxomolybdenum]", "r²SCAN+rVV10": -1.06, "rev-vdW-DF2": -0.8, "optB88-vdW": -1.05, "HSE06-D3(BJ)": -0.99, "ωB97M-V": -1.07}, {"member": "Ru(EtCp)₂ [bis(ethylcyclopentadienyl)ruthenium]", "r²SCAN+rVV10": -0.88, "rev-vdW-DF2": -0.77, "optB88-vdW": -1.21, "HSE06-D3(BJ)": -0.88, "ωB97M-V": -1.04}, {"member": "Ru(tmm)(CO)₃ [tricarbonyl(trimethylenemethane)ruthenium]", "r²SCAN+rVV10": -0.68, "rev-vdW-DF2": -0.59, "optB88-vdW": -0.91, "HSE06-D3(BJ)": -0.67, "ωB97M-V": -0.76}, {"member": "RuO₄ [ruthenium tetroxide]", "r²SCAN+rVV10": -0.47, "rev-vdW-DF2": -0.32, "optB88-vdW": -0.51, "HSE06-D3(BJ)": -0.48}], "agreement": {"margin": 0.1, "all methods": {"on_each_member's_sign": {"agree": 9, "disagree": 0}, "on_each_pair's_order": {"agree": 28, "disagree": 1, "too_close_to_tell": 7}}, "rev-vdW-DF2 against r²SCAN+rVV10": {"on_each_member's_sign": {"agree": 9, "disagree": 0}, "on_each_pair's_order": {"agree": 31, "disagree": 0, "too_close_to_tell": 5}, "mean_difference": 0.164, "mean_absolute_difference_as_percent_of_the_mean_size": 16.7, "mean_absolute_difference_in_changes_between_members_as_percent_of_their_mean_size": 19.7}, "optB88-vdW against r²SCAN+rVV10": {"on_each_member's_sign": {"agree": 9, "disagree": 0}, "on_each_pair's_order": {"agree": 29, "disagree": 1, "too_close_to_tell": 6}, "mean_difference": -0.171, "mean_absolute_difference_as_percent_of_the_mean_size": 17.8, "mean_absolute_difference_in_changes_between_members_as_percent_of_their_mean_size": 37.0}, "HSE06-D3(BJ) against r²SCAN+rVV10": {"on_each_member's_sign": {"agree": 9, "disagree": 0}, "on_each_pair's_order": {"agree": 32, "disagree": 0, "too_close_to_tell": 4}, "mean_difference": 0.0122, "mean_absolute_difference_as_percent_of_the_mean_size": 3.5, "mean_absolute_difference_in_changes_between_members_as_percent_of_their_mean_size": 13.3}, "ωB97M-V against r²SCAN+rVV10": {"on_each_member's_sign": {"agree": 7, "disagree": 0}, "on_each_pair's_order": {"agree": 17, "disagree": 0, "too_close_to_tell": 4}, "mean_difference": -0.116, "mean_absolute_difference_as_percent_of_the_mean_size": 11.1, "mean_absolute_difference_in_changes_between_members_as_percent_of_their_mean_size": 20.2}}}, {"quantity": "the energy of the fastest reaction's top on the full layer, from the reactants, in eV", "methods_and_checks": ["Plane-wave PAW DFT on slabs in the DFT code. Learned potentials proposed the structures, r²SCAN+rVV10 converged them, and any other method is a single point on those. Energies have no zero-point terms. Each member has the fastest of its searched reactions, by transition-state theory at 250 °C and 10 Pa, so the sort can change along the series. A product can fall back until its by-product leaves, or until a further step uses it up, which is assumed to take a second. An H atom that splits off an arriving molecule on a metal is assumed not to return. The layer is one packing in a small periodic cell, on an ideal slab, and a missing molecule repeats in every cell. A real layer has a range of gaps, and boundaries and dirt, and can spread aside to make room. A co-reactant can also change it, as by hydrolysing a silane's remaining ligands. So these numbers don't say whether a real film grows. No barrier in a layer has been checked against a measurement. Forty cases on layers were searched again, from another seed and with twice the effort. In r²SCAN+rVV10, 76 bound states moved by 0.06 eV on average (5% of the binding), and three were lower by 0.2 to 0.9 eV. 126 reactions' tops moved by 0.15 eV (13% of their mean distance from the gas's level): 12 were lower by 0.2 to 1.3 eV, and 14 higher by 0.2 to 1.0. So the fastest rate at 250 °C moved over a hundredfold on 17 of 75 faces. Both searches share their potentials and their rules for sites, and can miss the same path. These are calculated steps on ideal slabs, and no forecast of whether or where a film grows, even where the methods agree. A rule that we built on such steps called 22 of 50 published cases of selective deposition rightly (44%), where always saying “no selectivity” gets 25."], "members": [{"member": "Hf(NMe₂)₄ [tetrakis(dimethylamido)hafnium]", "note": "[C₄H₁₀O₂Si]H* + Hf(NMe₂)₄ → [C₄H₁₀O₂Si]Hf(NMe₂)₃* + HNMe₂, where the inhibitor's group is in square brackets. It's taken to have no barrier, which DFT didn't test."}, {"member": "HfCl₄ [hafnium tetrachloride]", "note": "[C₄H₁₀O₂Si]H* + HfCl₄ → [C₄H₁₀O₂Si]HfCl₃* + HCl, where the inhibitor's group is in square brackets.", "r²SCAN+rVV10": -0.81, "rev-vdW-DF2": -0.63, "optB88-vdW": -0.93, "HSE06-D3(BJ)": -0.83, "ωB97M-V": -0.89}, {"member": "HfCp(NMe₂)₃ [(cyclopentadienyl)tris(dimethylamido)hafnium]", "note": "[C₄H₁₀O₂Si]H* + HfCp(NMe₂)₃ → [C₄H₁₀O₂Si]Hf(C₅H₅)(NMe₂)₂* + HNMe₂, where the inhibitor's group is in square brackets. Its top is a constrained structure, and no saddle.", "r²SCAN+rVV10": -0.43, "rev-vdW-DF2": -0.27, "optB88-vdW": -0.75, "HSE06-D3(BJ)": -0.38, "ωB97M-V": -0.63}, {"member": "Mo(CO)₆ [hexacarbonylmolybdenum]", "note": "[C₄H₁₁O₂Si]* + Mo(CO)₆ → [C₄H₁₁O₂Si]Mo(CO)₅* + CO, where the inhibitor's group is in square brackets.", "r²SCAN+rVV10": 0.7, "rev-vdW-DF2": 0.83, "optB88-vdW": 0.44, "HSE06-D3(BJ)": 0.77, "ωB97M-V": 0.65}, {"member": "MoCl₅ [molybdenum pentachloride]", "note": "[C₄H₁₀O₂Si]H* + MoCl₅ → [C₄H₁₀O₂Si]MoCl₄* + HCl, where the inhibitor's group is in square brackets.", "r²SCAN+rVV10": -0.11, "rev-vdW-DF2": 0.04, "optB88-vdW": -0.28, "HSE06-D3(BJ)": -0.07}, {"member": "MoO₂Cl₂ [dichlorodioxomolybdenum]", "note": "[C₄H₁₀O₂Si]H* + MoO₂Cl₂ → [C₄H₁₀O₂Si]MoO₂Cl* + HCl, where the inhibitor's group is in square brackets.", "r²SCAN+rVV10": -0.31, "rev-vdW-DF2": -0.07, "optB88-vdW": -0.34, "HSE06-D3(BJ)": -0.21, "ωB97M-V": -0.25}, {"member": "Ru(EtCp)₂ [bis(ethylcyclopentadienyl)ruthenium]", "note": "[C₄H₁₀O₂Si]H* + Ru(EtCp)₂ → [C₄H₁₀O₂Si]Ru(EtCp)* + EtCpH, where the inhibitor's group is in square brackets.", "r²SCAN+rVV10": 1.11, "rev-vdW-DF2": 1.14, "optB88-vdW": 0.66, "HSE06-D3(BJ)": 1.29, "ωB97M-V": 1.26}, {"member": "Ru(tmm)(CO)₃ [tricarbonyl(trimethylenemethane)ruthenium]", "note": "[C₄H₁₁O₂Si]* + Ru(tmm)(CO)₃ → [C₄H₁₁O₂Si]Ru(tmm)(CO)₂* + CO, where the inhibitor's group is in square brackets.", "r²SCAN+rVV10": 1.05, "rev-vdW-DF2": 1.08, "optB88-vdW": 0.69, "HSE06-D3(BJ)": 1.06, "ωB97M-V": 0.84}, {"member": "RuO₄ [ruthenium tetroxide]", "note": "[C₄H₁₀O₂Si]H* + RuO₄ → [C₄H₁₀O₂Si]ORuO₂(OH)*, where the inhibitor's group is in square brackets.", "r²SCAN+rVV10": 0.7, "rev-vdW-DF2": 0.78, "optB88-vdW": 0.64, "HSE06-D3(BJ)": 0.73}], "agreement": {"margin": 0.1, "all methods": {"on_each_member's_sign": {"agree": 6, "disagree": 0, "too_close_to_tell": 2}, "on_each_pair's_order": {"agree": 23, "disagree": 0, "too_close_to_tell": 5}}, "rev-vdW-DF2 against r²SCAN+rVV10": {"on_each_member's_sign": {"agree": 6, "disagree": 0, "too_close_to_tell": 2}, "on_each_pair's_order": {"agree": 26, "disagree": 0, "too_close_to_tell": 2}, "mean_difference": 0.125, "mean_absolute_difference_as_percent_of_the_mean_size": 19.2, "mean_absolute_difference_in_changes_between_members_as_percent_of_their_mean_size": 10.0}, "optB88-vdW against r²SCAN+rVV10": {"on_each_member's_sign": {"agree": 8, "disagree": 0}, "on_each_pair's_order": {"agree": 23, "disagree": 0, "too_close_to_tell": 5}, "mean_difference": -0.221, "mean_absolute_difference_as_percent_of_the_mean_size": 33.9, "mean_absolute_difference_in_changes_between_members_as_percent_of_their_mean_size": 20.8}, "HSE06-D3(BJ) against r²SCAN+rVV10": {"on_each_member's_sign": {"agree": 7, "disagree": 0, "too_close_to_tell": 1}, "on_each_pair's_order": {"agree": 26, "disagree": 0, "too_close_to_tell": 2}, "mean_difference": 0.0575, "mean_absolute_difference_as_percent_of_the_mean_size": 9.6, "mean_absolute_difference_in_changes_between_members_as_percent_of_their_mean_size": 8.0}, "ωB97M-V against r²SCAN+rVV10": {"on_each_member's_sign": {"agree": 6, "disagree": 0}, "on_each_pair's_order": {"agree": 14, "disagree": 0, "too_close_to_tell": 1}, "mean_difference": -0.055, "mean_absolute_difference_as_percent_of_the_mean_size": 17.0, "mean_absolute_difference_in_changes_between_members_as_percent_of_their_mean_size": 17.3}}}, {"quantity": "the whole precursor's adsorption energy on the layer with one molecule missing, in eV", "methods_and_checks": ["Plane-wave PAW DFT on slabs in the DFT code. Learned potentials proposed the structures, r²SCAN+rVV10 converged them, and any other method is a single point on those. Energies have no zero-point terms. Each member has the fastest of its searched reactions, by transition-state theory at 250 °C and 10 Pa, so the sort can change along the series. A product can fall back until its by-product leaves, or until a further step uses it up, which is assumed to take a second. An H atom that splits off an arriving molecule on a metal is assumed not to return. The layer is one packing in a small periodic cell, on an ideal slab, and a missing molecule repeats in every cell. A real layer has a range of gaps, and boundaries and dirt, and can spread aside to make room. A co-reactant can also change it, as by hydrolysing a silane's remaining ligands. So these numbers don't say whether a real film grows. No barrier in a layer has been checked against a measurement. Forty cases on layers were searched again, from another seed and with twice the effort. In r²SCAN+rVV10, 76 bound states moved by 0.06 eV on average (5% of the binding), and three were lower by 0.2 to 0.9 eV. 126 reactions' tops moved by 0.15 eV (13% of their mean distance from the gas's level): 12 were lower by 0.2 to 1.3 eV, and 14 higher by 0.2 to 1.0. So the fastest rate at 250 °C moved over a hundredfold on 17 of 75 faces. Both searches share their potentials and their rules for sites, and can miss the same path. These are calculated steps on ideal slabs, and no forecast of whether or where a film grows, even where the methods agree. A rule that we built on such steps called 22 of 50 published cases of selective deposition rightly (44%), where always saying “no selectivity” gets 25."], "members": [{"member": "Hf(NMe₂)₄ [tetrakis(dimethylamido)hafnium]", "note": "The full layer's own pose binds less well without the missing molecule.", "r²SCAN+rVV10": -1.12, "rev-vdW-DF2": -0.93, "optB88-vdW": -1.26, "HSE06-D3(BJ)": -1.03, "ωB97M-V": -1.26}, {"member": "HfCl₄ [hafnium tetrachloride]", "r²SCAN+rVV10": -1.66, "rev-vdW-DF2": -1.39, "optB88-vdW": -1.7, "HSE06-D3(BJ)": -1.75, "ωB97M-V": -1.77}, {"member": "HfCp(NMe₂)₃ [(cyclopentadienyl)tris(dimethylamido)hafnium]", "note": "The full layer's own pose binds less well without the missing molecule.", "r²SCAN+rVV10": -0.82, "rev-vdW-DF2": -0.72, "optB88-vdW": -1.21, "HSE06-D3(BJ)": -0.87, "ωB97M-V": -0.95}, {"member": "Mo(CO)₆ [hexacarbonylmolybdenum]", "r²SCAN+rVV10": -0.79, "rev-vdW-DF2": -0.66, "optB88-vdW": -1.04, "HSE06-D3(BJ)": -0.84, "ωB97M-V": -0.87}, {"member": "MoCl₅ [molybdenum pentachloride]", "r²SCAN+rVV10": -1.4, "rev-vdW-DF2": -1.21, "optB88-vdW": -1.54, "HSE06-D3(BJ)": -1.45}, {"member": "MoO₂Cl₂ [dichlorodioxomolybdenum]", "r²SCAN+rVV10": -1.05, "rev-vdW-DF2": -0.76, "optB88-vdW": -1.04, "HSE06-D3(BJ)": -1.03, "ωB97M-V": -1.05}, {"member": "Ru(EtCp)₂ [bis(ethylcyclopentadienyl)ruthenium]", "r²SCAN+rVV10": -1.04, "rev-vdW-DF2": -0.98, "optB88-vdW": -1.38, "HSE06-D3(BJ)": -1.11, "ωB97M-V": -1.13}, {"member": "Ru(tmm)(CO)₃ [tricarbonyl(trimethylenemethane)ruthenium]", "r²SCAN+rVV10": -0.66, "rev-vdW-DF2": -0.56, "optB88-vdW": -0.91, "HSE06-D3(BJ)": -0.66, "ωB97M-V": -0.71}, {"member": "RuO₄ [ruthenium tetroxide]", "r²SCAN+rVV10": -0.74, "rev-vdW-DF2": -0.52, "optB88-vdW": -0.74, "HSE06-D3(BJ)": -0.67}], "agreement": {"margin": 0.1, "all methods": {"on_each_member's_sign": {"agree": 9, "disagree": 0}, "on_each_pair's_order": {"agree": 25, "disagree": 2, "too_close_to_tell": 9}}, "rev-vdW-DF2 against r²SCAN+rVV10": {"on_each_member's_sign": {"agree": 9, "disagree": 0}, "on_each_pair's_order": {"agree": 26, "disagree": 0, "too_close_to_tell": 10}, "mean_difference": 0.172, "mean_absolute_difference_as_percent_of_the_mean_size": 16.7, "mean_absolute_difference_in_changes_between_members_as_percent_of_their_mean_size": 25.2}, "optB88-vdW against r²SCAN+rVV10": {"on_each_member's_sign": {"agree": 9, "disagree": 0}, "on_each_pair's_order": {"agree": 26, "disagree": 1, "too_close_to_tell": 9}, "mean_difference": -0.171, "mean_absolute_difference_as_percent_of_the_mean_size": 16.8, "mean_absolute_difference_in_changes_between_members_as_percent_of_their_mean_size": 45.9}, "HSE06-D3(BJ) against r²SCAN+rVV10": {"on_each_member's_sign": {"agree": 9, "disagree": 0}, "on_each_pair's_order": {"agree": 29, "disagree": 0, "too_close_to_tell": 7}, "mean_difference": -0.0144, "mean_absolute_difference_as_percent_of_the_mean_size": 5.3, "mean_absolute_difference_in_changes_between_members_as_percent_of_their_mean_size": 19.4}, "ωB97M-V against r²SCAN+rVV10": {"on_each_member's_sign": {"agree": 7, "disagree": 0}, "on_each_pair's_order": {"agree": 16, "disagree": 0, "too_close_to_tell": 5}, "mean_difference": -0.0857, "mean_absolute_difference_as_percent_of_the_mean_size": 8.4, "mean_absolute_difference_in_changes_between_members_as_percent_of_their_mean_size": 15.7}}}, {"quantity": "the energy of the fastest reaction's top on the layer with one molecule missing, from the reactants, in eV", "methods_and_checks": ["Plane-wave PAW DFT on slabs in the DFT code. Learned potentials proposed the structures, r²SCAN+rVV10 converged them, and any other method is a single point on those. Energies have no zero-point terms. Each member has the fastest of its searched reactions, by transition-state theory at 250 °C and 10 Pa, so the sort can change along the series. A product can fall back until its by-product leaves, or until a further step uses it up, which is assumed to take a second. An H atom that splits off an arriving molecule on a metal is assumed not to return. The layer is one packing in a small periodic cell, on an ideal slab, and a missing molecule repeats in every cell. A real layer has a range of gaps, and boundaries and dirt, and can spread aside to make room. A co-reactant can also change it, as by hydrolysing a silane's remaining ligands. So these numbers don't say whether a real film grows. No barrier in a layer has been checked against a measurement. Forty cases on layers were searched again, from another seed and with twice the effort. In r²SCAN+rVV10, 76 bound states moved by 0.06 eV on average (5% of the binding), and three were lower by 0.2 to 0.9 eV. 126 reactions' tops moved by 0.15 eV (13% of their mean distance from the gas's level): 12 were lower by 0.2 to 1.3 eV, and 14 higher by 0.2 to 1.0. So the fastest rate at 250 °C moved over a hundredfold on 17 of 75 faces. Both searches share their potentials and their rules for sites, and can miss the same path. These are calculated steps on ideal slabs, and no forecast of whether or where a film grows, even where the methods agree. A rule that we built on such steps called 22 of 50 published cases of selective deposition rightly (44%), where always saying “no selectivity” gets 25."], "members": [{"member": "Hf(NMe₂)₄ [tetrakis(dimethylamido)hafnium]", "note": "O–H* + Hf(NMe₂)₄ → O–Hf(NMe₂)₃* + HNMe₂. Its top is a constrained structure, and no saddle.", "r²SCAN+rVV10": -1.63, "rev-vdW-DF2": -1.35, "optB88-vdW": -1.8, "HSE06-D3(BJ)": -1.47, "ωB97M-V": -1.61}, {"member": "HfCl₄ [hafnium tetrachloride]", "note": "O–H* + HfCl₄ → O–HfCl₃* + HCl.", "r²SCAN+rVV10": -1.08, "rev-vdW-DF2": -0.83, "optB88-vdW": -1.1, "HSE06-D3(BJ)": -1.11, "ωB97M-V": -1.08}, {"member": "HfCp(NMe₂)₃ [(cyclopentadienyl)tris(dimethylamido)hafnium]", "note": "[C₄H₁₀O₂Si]H* + HfCp(NMe₂)₃ → [C₄H₁₀O₂Si]Hf(C₅H₅)(NMe₂)₂* + HNMe₂, where the inhibitor's group is in square brackets.", "r²SCAN+rVV10": -1.0, "rev-vdW-DF2": -0.89, "optB88-vdW": -1.28, "HSE06-D3(BJ)": -0.99, "ωB97M-V": -1.0}, {"member": "Mo(CO)₆ [hexacarbonylmolybdenum]", "note": "[C₄H₁₁O₂Si]* + Mo(CO)₆ → [C₄H₁₁O₂Si]Mo(CO)₅* + CO, where the inhibitor's group is in square brackets.", "r²SCAN+rVV10": 0.55, "rev-vdW-DF2": 0.72, "optB88-vdW": 0.34, "HSE06-D3(BJ)": 0.58, "ωB97M-V": 0.48}, {"member": "MoCl₅ [molybdenum pentachloride]", "note": "[C₄H₁₀O₂Si]H* + MoCl₅ → [C₄H₁₀O₂Si]MoCl₄* + HCl, where the inhibitor's group is in square brackets.", "r²SCAN+rVV10": -0.24, "rev-vdW-DF2": -0.1, "optB88-vdW": -0.4, "HSE06-D3(BJ)": -0.27}, {"member": "MoO₂Cl₂ [dichlorodioxomolybdenum]", "note": "O–H* + MoO₂Cl₂ → O–MoO₂Cl* + HCl.", "r²SCAN+rVV10": -0.57, "rev-vdW-DF2": -0.34, "optB88-vdW": -0.6, "HSE06-D3(BJ)": -0.58, "ωB97M-V": -0.47}, {"member": "Ru(EtCp)₂ [bis(ethylcyclopentadienyl)ruthenium]", "note": "O–H* + Ru(EtCp)₂ → O–Ru(EtCp)* + EtCpH.", "r²SCAN+rVV10": 1.09, "rev-vdW-DF2": 1.15, "optB88-vdW": 0.64, "HSE06-D3(BJ)": 1.27, "ωB97M-V": 1.25}, {"member": "Ru(tmm)(CO)₃ [tricarbonyl(trimethylenemethane)ruthenium]", "note": "O–H* + Ru(tmm)(CO)₃ → O–Ru(CO)₃(tmm·H)*.", "r²SCAN+rVV10": 0.33, "rev-vdW-DF2": 0.42, "optB88-vdW": 0.04, "HSE06-D3(BJ)": 0.35, "ωB97M-V": 0.27}, {"member": "RuO₄ [ruthenium tetroxide]", "note": "[C₄H₁₀O₂Si]H* + RuO₄ → [C₄H₁₀O₂Si]ORuO₂(OH)*, where the inhibitor's group is in square brackets.", "r²SCAN+rVV10": 0.47, "rev-vdW-DF2": 0.6, "optB88-vdW": 0.44, "HSE06-D3(BJ)": 0.42}], "agreement": {"margin": 0.1, "all methods": {"on_each_member's_sign": {"agree": 7, "disagree": 0, "too_close_to_tell": 2}, "on_each_pair's_order": {"agree": 33, "disagree": 1, "too_close_to_tell": 2}}, "rev-vdW-DF2 against r²SCAN+rVV10": {"on_each_member's_sign": {"agree": 8, "disagree": 0, "too_close_to_tell": 1}, "on_each_pair's_order": {"agree": 34, "disagree": 0, "too_close_to_tell": 2}, "mean_difference": 0.162, "mean_absolute_difference_as_percent_of_the_mean_size": 21.0, "mean_absolute_difference_in_changes_between_members_as_percent_of_their_mean_size": 8.4}, "optB88-vdW against r²SCAN+rVV10": {"on_each_member's_sign": {"agree": 8, "disagree": 0, "too_close_to_tell": 1}, "on_each_pair's_order": {"agree": 34, "disagree": 0, "too_close_to_tell": 2}, "mean_difference": -0.182, "mean_absolute_difference_as_percent_of_the_mean_size": 23.6, "mean_absolute_difference_in_changes_between_members_as_percent_of_their_mean_size": 15.6}, "HSE06-D3(BJ) against r²SCAN+rVV10": {"on_each_member's_sign": {"agree": 9, "disagree": 0}, "on_each_pair's_order": {"agree": 33, "disagree": 0, "too_close_to_tell": 3}, "mean_difference": 0.0311, "mean_absolute_difference_as_percent_of_the_mean_size": 7.5, "mean_absolute_difference_in_changes_between_members_as_percent_of_their_mean_size": 8.4}, "ωB97M-V against r²SCAN+rVV10": {"on_each_member's_sign": {"agree": 7, "disagree": 0}, "on_each_pair's_order": {"agree": 20, "disagree": 0, "too_close_to_tell": 1}, "mean_difference": 0.0214, "mean_absolute_difference_as_percent_of_the_mean_size": 6.6, "mean_absolute_difference_in_changes_between_members_as_percent_of_their_mean_size": 8.1}}}]}